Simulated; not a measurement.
{"material": "Cmcm V₂B₃(010) on P2₁/c Ag₂SiS₃(001)", "family": "metals on semiconductors and insulators", "design": {"substrate": "Ag2SiS3", "film": "V2B3", "fit": 1}, "method": "One abrupt interface between two stoichiometric slabs in vacuum, at 0 K, with the film strained to the substrate. Indices are on the axes of each space group's standard setting. Each crystal was relaxed beforehand in r²SCAN+rVV10 in VASP. The learned potential PET-MAD ranked its faces and endings, and with D3 chose the arrangement, and but for magnetic metals and some other magnets set the film's thinning and inner displacements and each slab's far face, which DFT holds as they are. r²SCAN+rVV10 in our DFT code (PAW, 480 eV, dipole correction) relaxed up to 6 Å on each side of the interface, and the same atoms of each slab alone, for up to three pairs of endings. The values are those of the pair with the highest work of separation less the cost of its two cuts, which is the potential's less what the bare slabs gain in DFT. Band edges are those of the unstrained bulk crystals in HSE06, plus any spin–orbit shift from r²SCAN in VASP, lined up by the atoms' potentials in each slab's middle, and followed to the interface along any field there.", "check_against_measurements": {"summary": "The barriers were compared with published measurements on 249 pairs, whatever face was measured and with a pair's two barriers related by its measured gap, and were 0.45 eV off for electrons and 0.53 for holes (root mean square), with the largest misses on wide gaps. Their differences between two substrates under one metal beat predicting none, though for electrons only narrowly without the gaps of over 5 eV, but those between two metals on one substrate didn't: they were 0.44 eV off against 0.38, though 70% of those measured at 0.2 eV or more had the right sign. The works were compared with those of 62 pairs, mostly from liquid drops on ceramics or glass and then raised by 28% (the median by which the solid metals' calculated surface energies exceed their liquids' measured surface tensions), and were 0.76 J/m² too high on average, most of all on nitrides, SiC and diamond, and their differences were worse than predicting none (1.04 against 0.54 J/m²). The dipole is unchecked. Where two metals' barriers were calculated to differ by 0.65 eV or more, the measured difference was typically a third of that, so a ranking of metals is the calculation's, and may not hold in real contacts. The 25 electron barriers that were calculated at 0.6 eV or less, with 1.5 eV or more for holes, were 0.5 eV too low on average. About a fifth of the library was added after this comparison: most of its magnets, ordered alloys and semimetals, every crystal of over 24 atoms, and those with Pr, Nd or a noble gas. Eleven electron barriers with those metals, seven of them Cr's, were then 0.77 eV off, or 0.43 without Cr on BN, which was 2.2 eV too low. Three more were stopped unfinished.", "properties": {"electron barrier": {"bar": "missed, with an error in a change of substrate of 0.63 eV, against a bar of 0.40 and 1.31 for predicting no change", "least_change_taken_as_resolved": "0.65 eV"}, "hole barrier": {"bar": "missed, with an error in a change of substrate of 0.80 eV, against a bar of 0.40 and 1.71 for predicting no change", "least_change_taken_as_resolved": "0.8 eV"}}, "failed": {"a barrier's change between two metals on one substrate": "an error of 0.44 eV, against a bar of 0.40 and 0.38 for predicting no change", "work of separation": "an error in a change of 1.04 J/m², against a bar of 0.45 and 0.54 for predicting no change"}}, "known_limit": "Against measurements of liquid metals on crystals with a gap, this method's works of separation did worse than predicting no change. They are those of ideal, clean faces, and can be many times the measured ones, above all on diamond, SiC and nitrides.", "warnings": ["Nothing tests how far the two crystals would react in time, or whether this interface could be grown. Other faces, endings or oxygen contents can give very different values."], "caution": "Some of these results are doubtful; see the notes after them.", "substrate": {"formula": "Ag2SiS3", "space_group": "P2_1/c", "lattice_lengths_A": [6.587, 6.612, 13.043], "face": "(001)", "cells_in_the_ending": 1, "outer_planes_before_relaxing": "Ag, S₂ at 1.2 Å, Ag at 1.7 Å, Si₂S at 2.8 Å (the cut goes through a plane of Ag₂, and leaves it partly filled, with Ag)", "on_the_relaxed_bare_face": "each element's outermost atom lies at a depth of 0.0 Å for Ag, 0.1 Å for S and 2.0 Å for Si", "hse06_gap_eV": 2.51, "r2scan_rvv10_gap_without_spin_orbit_coupling_eV": 1.82, "spin_orbit_coupling_included": true, "bare_ionisation_energy_eV": 6.12, "bare_electron_affinity_eV": 3.62}, "film": {"formula": "V2B3", "space_group": "Cmcm", "lattice_lengths_A": [3.02, 18.328, 2.968], "face": "(010)", "cells_in_the_ending": 1, "outer_planes_before_relaxing": "V, B at 0.7 Å, B at 1.6 Å, V at 2.5 Å", "on_the_relaxed_bare_face": "each element's outermost atom lies at a depth of 0.0 Å for V and 0.6 Å for B", "note": "The lattice lengths are the unstrained crystal's, and the bare levels the strained film's.", "bare_work_function_eV": 4.23}, "fit": "5 cells of V₂B₃(010) on 1 of Ag₂SiS₃(001), with [10-2] along [100], in 43.6 Å² and 148 atoms; the film is strained by −0.7% and −2.2% in the plane and +0.6% along its normal", "values": {"electron_barrier_eV": 1.24, "hole_barrier_eV": 1.27, "work_of_separation_J_per_m2": 2.2, "shortest_distance_across_A": 2.09, "interface_dipole_eV": -0.63}, "standard_errors": {"work_of_separation_J_per_m2": 0.01, "electron_barrier_eV": 0.03, "hole_barrier_eV": 0.03, "interface_dipole_eV": 0.02, "shortest_distance_across_A": 0.03}, "definitions": {"electron_barrier_eV": "The substrate's conduction edge less the Fermi level.", "hole_barrier_eV": "The Fermi level less the substrate's valence edge.", "work_of_separation_J_per_m2": "The energy to part the interface into two relaxed slabs, with the film still strained.", "shortest_distance_across_A": "The shortest distance between an atom of the substrate and one of the film.", "interface_dipole_eV": "How far joining raises the film's levels against the substrate's, from where a common vacuum level puts them.", "standard_errors": "Rough allowances for tied endings, a field in a slab, charge in r²SCAN's bands or a semimetal's gap on the k-mesh. They aren't statistical, and leave out the method's own error."}, "search": ["the learned potential PET-MAD, with D3's dispersion, relaxed 32 placings of 2 pairs of endings, and has a work of separation of 2.39 J/m² for this one", "Ag₂SiS₃ ends, before relaxing and in one cell of its face, in Ag, S₂ at 1.2 Å, Ag at 1.7 Å, Si₂S at 2.8 Å (the cut goes through a plane of Ag₂, and leaves it partly filled, with Ag)", "V₂B₃ ends, before relaxing and in one cell of its face, in V, B at 0.7 Å, B at 1.6 Å, V at 2.5 Å"], "other_endings": ["in the same DFT with Ag₂SiS₃ ending in Ag, S₂ at 1.1 Å, Ag at 1.6 Å, Si₂S at 2.8 Å (the cut goes through a plane of Ag₂, and leaves it partly filled, with Ag), which ranks 0.02 J/m² behind: electron barrier 1.19 eV, hole barrier 1.32 eV, dipole −0.59 eV and work of separation 2.18 J/m², with a bare ionisation energy of 6.14 eV for Ag₂SiS₃ and B–S nearest across (its joined cell's furthest atom, of S, moved 1.93 Å; less sure, for a rearranged joined cell and the start of a reaction or of mixing)", "another pair of endings ties with the first, in this ranking or in the potential's alone, so its values could have come first"], "bonding": "shortest distance across 2.09 Å (B–S, the film's atom first); contacts within 1.17 times their covalent radii and 0.7 Å of both atoms' shortest: B–S 2.3 per nm² at 2.09 Å, V–S 13.8 per nm² at 2.40–2.60 Å, B–Ag 4.6 per nm² at 2.54–2.58 Å, V–Ag 18.4 per nm² at 2.77–2.96 Å", "structure": {"cell_A": [[6.587, 0.0, 0.0], [0.0, 6.612, 0.0], [0.0, 0.0, 53.76]], "symbols": "Ag S S Ag S Si Si S Ag S S Ag Ag S S Ag S Si Si S Ag S S Ag Ag S S Ag S Si Si S Ag S S Ag Ag S S Ag S Si Si S Ag S S Ag V B B V B B V B B V V B B V B B V B B V V B B V B B V B B V V B B V B B V B B V V B B V B B V B B V V B B V B B V B B V V B B V B B V B B V V B B V B B V B B V V B B V B B V B B V V B B V B B V B B V", "substrate_atoms": 48, "positions_from_the_learned_potential_A": [[1.05, 6.54, 6.94], [6.02, 1.67, 7.02], [2.57, 4.67, 7.16], [0.33, 3.82, 7.95], [3.08, 1.17, 8.72], [5.25, 1.03, 8.86], [3.2, 5.61, 8.93], [5.35, 5.49, 9.17], [1.73, 2.57, 10.31], [5.89, 2.0, 10.61], [2.25, 4.99, 10.7], [4.2, 3.53, 11.8], [0.81, 0.22, 11.83], [2.74, 1.68, 12.93], [5.68, 5.32, 12.98], [3.27, 5.88, 13.46], [6.18, 2.18, 14.42], [1.76, 2.28, 14.68], [6.29, 4.33, 14.72], [1.87, 4.44, 14.98], [4.78, 0.73, 15.94], [2.37, 1.29, 16.42], [5.31, 4.94, 16.47], [0.66, 6.39, 17.56], [3.86, 3.08, 17.59], [5.79, 1.63, 18.69], [2.14, 4.6, 18.74], [6.32, 4.04, 19.22], [2.65, 1.13, 20.18], [4.81, 1.03, 20.44], [2.76, 5.59, 20.48], [4.92, 5.48, 20.74], [1.24, 2.57, 21.7], [5.42, 2.01, 22.18], [1.77, 4.98, 22.23], [3.71, 3.53, 23.33], [0.32, 0.22, 23.36], [2.28, 1.73, 24.4], [5.17, 5.27, 24.66], [2.8, 5.97, 24.79], [5.89, 2.07, 26.05], [1.52, 2.35, 26.26], [5.89, 4.23, 26.31], [1.4, 4.57, 26.33], [5.25, 1.01, 28.25], [1.44, 6.3, 28.97], [4.88, 4.69, 28.18], [2.83, 2.37, 28.29], [2.72, 2.39, 46.82], [0.75, 1.73, 46.29], [3.38, 3.71, 45.32], [1.41, 3.05, 44.41], [3.38, 3.72, 43.58], [0.75, 1.73, 42.72], [2.72, 2.39, 41.85], [2.07, 4.38, 40.99], [3.38, 3.71, 40.04], [1.41, 3.05, 39.36], [3.38, 3.72, 37.72], [1.41, 3.05, 37.04], [2.72, 2.39, 36.1], [2.07, 4.38, 35.23], [2.73, 2.39, 34.38], [1.41, 3.05, 33.51], [2.07, 1.07, 32.67], [1.41, 3.04, 31.78], [2.74, 2.4, 30.84], [0.77, 1.7, 30.22], [4.04, 5.04, 46.82], [2.07, 4.37, 46.29], [4.7, 6.36, 45.32], [2.72, 5.7, 44.41], [4.7, 6.36, 43.58], [2.07, 4.38, 42.72], [4.04, 5.04, 41.85], [3.38, 0.41, 40.99], [4.7, 6.36, 40.04], [2.72, 5.7, 39.36], [4.7, 6.36, 37.72], [2.72, 5.7, 37.04], [4.04, 5.04, 36.1], [3.38, 0.41, 35.23], [4.05, 5.04, 34.38], [2.72, 5.7, 33.53], [3.39, 3.71, 32.66], [2.73, 5.69, 31.82], [4.03, 5.04, 30.91], [2.07, 4.4, 30.25], [5.36, 1.07, 46.82], [3.38, 0.4, 46.29], [6.02, 2.39, 45.32], [4.04, 1.73, 44.41], [6.02, 2.39, 43.58], [3.38, 0.41, 42.72], [5.36, 1.07, 41.85], [4.7, 3.05, 40.99], [6.02, 2.39, 40.04], [4.04, 1.73, 39.36], [6.02, 2.39, 37.72], [4.04, 1.73, 37.04], [5.36, 1.07, 36.1], [4.7, 3.05, 35.23], [5.36, 1.07, 34.38], [4.04, 1.73, 33.51], [4.7, 6.36, 32.66], [4.05, 1.74, 31.76], [5.36, 1.08, 30.83], [3.36, 0.39, 30.24], [0.09, 3.71, 46.82], [4.7, 3.05, 46.29], [0.75, 5.04, 45.32], [5.36, 4.38, 44.41], [0.75, 5.04, 43.58], [4.7, 3.05, 42.72], [0.09, 3.72, 41.85], [6.02, 5.7, 40.99], [0.75, 5.04, 40.04], [5.36, 4.38, 39.36], [0.75, 5.04, 37.72], [5.36, 4.38, 37.04], [0.09, 3.71, 36.1], [6.02, 5.7, 35.23], [0.09, 3.71, 34.38], [5.36, 4.37, 33.52], [6.02, 2.39, 32.65], [5.37, 4.37, 31.78], [0.1, 3.7, 30.86], [4.72, 3.11, 30.16], [1.41, 6.36, 46.82], [6.02, 5.69, 46.29], [2.07, 1.07, 45.32], [0.09, 0.41, 44.41], [2.07, 1.07, 43.58], [6.02, 5.7, 42.72], [1.41, 6.36, 41.85], [0.75, 1.73, 40.99], [2.07, 1.07, 40.04], [0.09, 0.41, 39.36], [2.07, 1.07, 37.72], [0.09, 0.41, 37.04], [1.41, 6.36, 36.1], [0.75, 1.73, 35.23], [1.4, 6.36, 34.38], [0.09, 0.41, 33.52], [0.74, 5.04, 32.67], [0.06, 0.42, 31.79], [1.39, 6.35, 30.99], [6.01, 5.67, 30.17]], "relaxed_positions_A": [[1.05, 6.54, 6.94], [6.02, 1.67, 7.02], [2.57, 4.67, 7.16], [0.33, 3.82, 7.95], [3.08, 1.17, 8.72], [5.25, 1.03, 8.86], [3.2, 5.61, 8.93], [5.35, 5.49, 9.17], [1.73, 2.57, 10.31], [5.89, 2.0, 10.61], [2.25, 4.99, 10.7], [4.2, 3.53, 11.8], [0.81, 0.22, 11.83], [2.74, 1.68, 12.93], [5.68, 5.32, 12.98], [3.27, 5.88, 13.46], [6.18, 2.18, 14.42], [1.76, 2.28, 14.68], [6.29, 4.33, 14.72], [1.87, 4.44, 14.98], [4.78, 0.73, 15.94], [2.37, 1.29, 16.42], [5.31, 4.94, 16.47], [0.66, 6.39, 17.56], [3.86, 3.08, 17.59], [5.79, 1.63, 18.69], [2.14, 4.6, 18.74], [6.32, 4.04, 19.22], [2.65, 1.13, 20.18], [4.81, 1.03, 20.44], [2.76, 5.59, 20.48], [4.92, 5.48, 20.74], [1.24, 2.57, 21.7], [5.42, 2.01, 22.18], [1.77, 4.98, 22.23], [3.71, 3.53, 23.33], [0.32, 0.22, 23.36], [2.26, 1.74, 24.36], [5.18, 5.27, 24.61], [2.81, 5.98, 24.79], [5.91, 2.09, 26.07], [1.54, 2.36, 26.25], [5.89, 4.26, 26.29], [1.42, 4.59, 26.31], [5.26, 1.01, 28.25], [1.43, 6.3, 28.92], [4.87, 4.75, 28.15], [2.79, 2.29, 28.3], [2.73, 2.38, 46.86], [0.75, 1.71, 46.33], [3.39, 3.7, 45.36], [1.41, 3.04, 44.45], [3.39, 3.7, 43.62], [0.75, 1.72, 42.76], [2.73, 2.38, 41.89], [2.07, 4.36, 41.03], [3.39, 3.7, 40.09], [1.41, 3.04, 39.41], [3.39, 3.7, 37.76], [1.41, 3.04, 37.08], [2.73, 2.38, 36.14], [2.07, 4.36, 35.28], [2.73, 2.38, 34.41], [1.41, 3.04, 33.53], [2.07, 1.06, 32.7], [1.42, 3.03, 31.79], [2.74, 2.39, 30.84], [0.79, 1.67, 30.22], [4.04, 5.02, 46.86], [2.07, 4.36, 46.33], [4.7, 6.34, 45.36], [2.73, 5.68, 44.45], [4.7, 6.35, 43.62], [2.07, 4.36, 42.76], [4.04, 5.02, 41.89], [3.39, 0.4, 41.03], [4.7, 6.34, 40.09], [2.73, 5.68, 39.41], [4.7, 6.35, 37.76], [2.73, 5.68, 37.08], [4.04, 5.02, 36.14], [3.39, 0.4, 35.28], [4.05, 5.02, 34.41], [2.73, 5.68, 33.55], [3.39, 3.7, 32.67], [2.73, 5.68, 31.83], [4.03, 5.03, 30.9], [2.05, 4.4, 30.25], [5.36, 1.05, 46.86], [3.39, 0.39, 46.33], [6.02, 2.38, 45.36], [4.04, 1.72, 44.45], [6.02, 2.38, 43.62], [3.39, 0.4, 42.76], [5.36, 1.06, 41.89], [4.7, 3.04, 41.03], [6.02, 2.38, 40.09], [4.04, 1.72, 39.41], [6.02, 2.38, 37.76], [4.04, 1.72, 37.08], [5.36, 1.06, 36.14], [4.7, 3.04, 35.28], [5.36, 1.06, 34.41], [4.05, 1.72, 33.52], [4.7, 6.35, 32.67], [4.05, 1.72, 31.76], [5.37, 1.07, 30.83], [3.35, 0.37, 30.24], [0.09, 3.7, 46.86], [4.7, 3.04, 46.33], [0.75, 5.02, 45.36], [5.36, 4.36, 44.45], [0.75, 5.02, 43.62], [4.7, 3.04, 42.76], [0.09, 3.7, 41.89], [6.02, 5.68, 41.03], [0.75, 5.02, 40.09], [5.36, 4.36, 39.41], [0.75, 5.02, 37.76], [5.36, 4.36, 37.08], [0.09, 3.7, 36.14], [6.02, 5.68, 35.28], [0.09, 3.7, 34.41], [5.36, 4.36, 33.53], [6.03, 2.38, 32.66], [5.36, 4.36, 31.78], [0.1, 3.69, 30.86], [4.7, 3.09, 30.15], [1.41, 6.34, 46.86], [6.02, 5.68, 46.33], [2.07, 1.06, 45.36], [0.09, 0.4, 44.45], [2.07, 1.06, 43.62], [6.02, 5.68, 42.76], [1.41, 6.35, 41.89], [0.75, 1.72, 41.03], [2.07, 1.06, 40.09], [0.09, 0.39, 39.41], [2.07, 1.06, 37.76], [0.09, 0.39, 37.08], [1.41, 6.35, 36.14], [0.75, 1.72, 35.28], [1.41, 6.35, 34.41], [0.09, 0.4, 33.54], [0.75, 5.02, 32.69], [0.07, 0.41, 31.8], [1.39, 6.34, 31.01], [6.04, 5.66, 30.17]], "largest_force_eV_per_A": 0.071}, "notes_on_the_results": {"warnings": ["Ag₂SiS₃'s bare levels, and so the dipole, are those of its partly filled plane, and may be far from a real surface's. So may the line-up, where the crystals hardly bond.", "The joined cell has rearranged, moving an atom of S in Ag₂SiS₃ by 1.9 Å, and another search could end elsewhere.", "The crystals have begun to react or mix, and the values include that. These atoms have lost at least half of their shortest bonds to their own crystal, and are bonded to the other: 1 S of Ag₂SiS₃ (from Si to B)."]}, "run_times": ["structure search with the learned potential PET-MAD and D3 (148 atoms): 260 s on 16 vCPUs (AMD EPYC).", "r²SCAN+rVV10 potentials and edges of a bulk crystal in our DFT code (24 atoms): 13 s on 16 vCPUs (AMD EPYC).", "HSE06 band edges of a bulk crystal in our DFT code (24 atoms): 30 s on 60 vCPUs (AMD EPYC).", "r²SCAN+rVV10 relaxation of a slab in our DFT code, 5 runs (48 to 148 atoms): 50 to 1,169 s each on 16 vCPUs (AMD EPYC, Intel Xeon).", "r²SCAN+rVV10 single point of a slab in our DFT code, 2 runs (148 atoms): 217 to 335 s each on 60 vCPUs (AMD EPYC).", "r²SCAN+rVV10 single point of a slab in our DFT code, 3 runs (48 to 100 atoms): 59 to 422 s each on 16 vCPUs (Intel Xeon)."]}